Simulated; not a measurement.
{"reaction": "RuOF4 + SiH4 → RuO(SiH3)F3 + HF", "what": "Silylation in the gas: the SiH3 of SiH4 takes the place of F on Ru, and that leaves with its H.", "about": "One reaction of two uncharged molecules in the gas. The first is a precursor for atomic layer or chemical vapour deposition, a fragment of one or the product of its earlier exchanges, and the other a co-reactant, etchant, by-product or radical that it may meet. Such reactions run where doses overlap, and are only analogues of those on a surface. The reaction was listed by rule, so the same pair may react faster in another way, and its molecules may never have been made. Each is taken as a monomer, though some, such as BH3 and many of Al's, dimerise. Formulas show which atoms are joined, and no multiple bonds.", "method": {"program": "PySCF 2.15.1, in Gaussian basis sets with density fitting. Elements beyond Kr have scalar-relativistic core potentials, and lighter ones no relativity.", "search": "The learned potential OrbMol-v2 searched each molecule's shapes, conformers and spins. It sought the path from random guesses with the bonds half made, and by drawing the free molecules together, and followed each saddle down on both sides. Isomers of one complex are taken to interconvert freely.", "structures": "The lowest few forms of each molecule and the lowest path's saddles were relaxed in ωB97X-D3(BJ), in def2-TZVP with def2-SVP on C and H. So were that path's intermediates, and the reactants' complex and the deepest one where the potential binds them by over 34 kJ/mol, in one whole spin. That functional also gave the harmonic vibrations (by finite differences), the dipoles, the Mayer bond orders and the Hirshfeld charges, whose free atoms are spherical, spin-restricted Hartree–Fock ones.", "energies": "Single points on those structures in def2-TZVPD, with no counterpoise correction. ωB97M-V is the main method, and each molecule has the spin that is lowest in it. Open shells are unrestricted, and so is a singlet saddle, pair's complex or molecule with a partly filled d shell, where ωB97X-D3(BJ) finds that lower. Those states were tested for stability only in that functional, from which the others start. The d⁰ molecules of Cr, Ru and Os were tested too, unless a doubt says otherwise, but are taken as open shells only where all four functionals prefer that by 8 kJ/mol or more, since exact exchange favours it. Other singlet molecules are restricted and untested. r²SCAN has no exact exchange, and usually puts barriers too low. Spin–orbit coupling is left out, but for the levels of free O, OH and halogen atoms, which are from separate first-order PBE0 runs in our DFT code.", "CCSD(T)": "On restricted Hartree–Fock orbitals with a frozen core, in def2-TZVPP, plus MP2's change on going to def2-QZVPP. It isn't extrapolated to a complete basis. Transition metals' outer s and p shells, and the d shells of Ga to Br and In to I, are correlated in these valence bases with no counterpoise correction, which overbinds their saddles and complexes (by up to 26 kJ/mol, or 39%, in a few tests in MP2).", "thermal_terms": "Ideal gases at 1 bar, of rigid rotors with unscaled harmonic vibrations, each in one conformer. The entropy of modes under about 100 cm⁻¹ is damped by Grimme's formula. All the methods share these terms."}, "known_errors": ["Against measurements on small molecules, ωB97M-V missed three of our five marks. Its reaction enthalpies are off by 7 kJ/mol on average (8%) in 27 cases with no transition metal, which passed, and by 20 (24%) in 14 with one, which missed. Its 16 rates of abstraction are off threefold on average, which passed. Its 12 other rates are off twentyfold, and their changes between like cases by 106%, which missed. The worst are its only two of transition metals: Ti(NMe2)4 with NH3 is ten million times too slow, for no known reason, and Fe(CO)4 with H2, which changes spin, 20,000 times too fast. Its 20 activation energies are off by 7 kJ/mol (42%), which missed. In that order CCSD(T), which lacks that Ti case, is off by 6%, 16%, elevenfold, eightfold and 21%. Four more cases have no calculated rate. Nearly all the rates are of silanes and germanes, and none is of Mo, W, Ru, Rh or Ir, nor of an exchange between centres, a silylation, an addition to an oxo or a transfer of O.", "In 47 random cases with a rate, most of them small, a separate search from other random starts gave one over ten times higher in 1 (2%), by 300,000 times, and over ten times lower in 2.", "DFT refines only the potential's lowest saddle for a stage, unless that fails. "], "molecules": {"RuOF4": {"spin": "singlet", "other_spins_over_it_kJ_mol": {"triplet": {"ωB97M-V": 39.7, "PW6B95-D3(BJ)": 29.9, "PBE0-D3(BJ)": 22.1, "r²SCAN-D4": 12.0}}, "reacting_bonds": ["Ru–F 1.83 Å, order 0.83"], "charges_e": ["Ru +1.00"], "dipole_D": 2.36, "symmetry_number": 4}, "SiH4": {"spin": "singlet", "reacting_bonds": ["H–Si 1.48 Å, order 0.96"], "dipole_D": 0.0, "symmetry_number": 12}, "RuO(SiH3)F3": {"spin": "singlet", "reacting_bonds": ["Ru–Si 2.41 Å, order 0.81"], "charges_e": ["Ru +0.77"], "dipole_D": 4.02, "symmetry_number": 1}, "HF": {"spin": "singlet", "reacting_bonds": ["H–F 0.93 Å, order 0.97"], "dipole_D": 1.9, "symmetry_number": 1}}, "reaction_enthalpy_at_298_K_kJ_mol": {"ωB97M-V": -114.5, "PW6B95-D3(BJ)": -108.8, "PBE0-D3(BJ)": -107.4, "r²SCAN-D4": -72.3, "CCSD(T)": -116.6, "range": "44.3 kJ/mol, 43% of their mean size", "signs": "agree"}, "of_which_zero_point_kJ_mol": 1.0, "reaction_entropy_at_298_K_J_mol_K": 21.5, "ωB97M-V_reaction_free_energy_at_1_bar_kJ_mol": {"100 °C": -122.4, "200 °C": -124.6, "300 °C": -127.0, "400 °C": -129.6}, "paths": [{"whole_spin": "singlet", "tries": 240, "path": "None was found, which doesn't show that the reaction is slow."}], "doubts": ["Some of these results are doubtful; see the notes after them."], "notes_on_the_results": {"doubts": ["In ωB97X-D3(BJ) RuO(SiH3)F3 has a singlet form at least 126 kJ/mol lower, in which a new F–Si bond has formed, so it may not last."]}, "run_times": ["search over shapes, conformers and spins, with the learned potential OrbMol-v2, 4 runs (2 to 9 atoms): 12 to 29 s each on 4 vCPUs (AMD EPYC, Intel Xeon).", "ωB97X-D3(BJ) relaxations and vibrations, and single points in four functionals, in PySCF (6 atoms): 3,253 s on 16 vCPUs (AMD EPYC).", "ωB97X-D3(BJ) relaxations and vibrations, and single points in four functionals, in PySCF, 2 runs (2 to 5 atoms): 10 to 24 s each on 4 vCPUs (AMD EPYC).", "ωB97X-D3(BJ) relaxations and vibrations, and single points in four functionals, in PySCF (9 atoms): 770 s on 8 vCPUs (Intel Xeon).", "search for a reaction's path, with the learned potential OrbMol-v2, 2 runs (11 atoms): 285 to 566 s each on 16 vCPUs (AMD EPYC).", "CCSD(T) in a triple-zeta basis, and MP2 in that and a quadruple-zeta one, in PySCF (6 atoms): 455 s on 8 vCPUs (Intel Xeon).", "CCSD(T) in a triple-zeta basis, and MP2 in that and a quadruple-zeta one, in PySCF, 2 runs (2 to 5 atoms): 4 to 38 s each on 4 vCPUs (AMD EPYC).", "CCSD(T) in a triple-zeta basis, and MP2 in that and a quadruple-zeta one, in PySCF (9 atoms): 2,531 s on 16 vCPUs (AMD EPYC)."]}